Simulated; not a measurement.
{"film": "amorphous In–Sn–Zn oxide (In:Sn:Zn = 1:1:1)", "defect": "an oxygen vacancy", "series": "Oxygen vacancies in amorphous In–Sn–Zn oxide (In:Sn:Zn = 1:1:1), from site to site", "method": "Plane-wave PAW DFT in our DFT code, at the one k-point (¼, ¼, ¼) and at the film's own fixed lattice. r²SCAN found the structures, with the middle of a smooth cutoff at 330 eV in the searches and then at 540 eV. HSE06, DD-PBE0 and HISS are single points at those structures, at 510 eV. DD-PBE0 has 1/ε∞ = 0.256 of exact exchange, by the film's calculated ε∞, and HISS is a double range-separated hybrid. An even number of electrons was relaxed without spin, and then tested for a lower magnetic state in r²SCAN, but in the hybrids only at saddles with a narrow gap. \"HSE06, relaxed\" is no single point, but has each structure converged again in HSE06. At each charge DFT relaxed starting structures about the site, and for a full shell that stayed there a learned potential proposed more. The lowest form at the site was taken, which needn't be the lowest in the cell. Where hops were searched, it then settled, step by step, into any lower minimum that it reaches with its electrons kept, either over less than 0.2 eV or, if that minimum is no hop away, by a way no higher than its lowest hop. Values are for the settled form unless they say otherwise. A vacancy lies at that O site of the perfect film which is left over when all O are matched to those by the least movement, so it can move while trapped electrons stay on some of the same metals. An ionised one often settles at another site, and its main level then includes that move. Annealing, which wasn't done, would let an ionised one find lower sites and the glass close up further about it, and so raise its levels. Where no other start held two electrons, some moved metals or an O by 1 to 3 Å to make room for them, and how fast such a form arises is unknown. A hop moves an O or H by over 1.5 Å to another site, or changes what an H is bonded to. It keeps any trapped electrons at every minimum and saddle on its way, and in r²SCAN has a barrier back of at least 0.15 eV. Its barrier is r²SCAN's highest saddle over the start, with no zero-point energy or correction for images. Where it has several, those within 0.1 eV of that one were tested too, and some lower ones, as where its prefactor is large. Its rate adds the waiting time over any of them that lengthens the wait by a quarter or more in some method. An untested one may still be the slowest. A rate is along that one way, and counts no time in any minimum but the start. A hop's end may fall further. A single hop may be undone, so these aren't the activation energies of diffusion. Climbing-image nudged elastic bands (NEBs) ran towards the likeliest neighbouring minima. A saddle was sought at each hump, and any that converged was relaxed down both sides, until saddles, or NEBs with no hump, joined the two ends, or a few rounds had run. The lowest hops found are given, with each sort of end in turn. Rates are from harmonic transition-state theory with quantum modes and no thermal expansion, times Skodje and Truhlar's tunnelling factor for a parabolic barrier. A prefactor is one saddle's rate divided by exp(−barrier/kT), so it includes the zero-point energy, which the barrier leaves out. Every method's rate has r²SCAN's prefactor, in which any other mode within 15 cm⁻¹ of zero counts as 15. The modes are the whole cell's, at the lower cutoff. Structures and charges are r²SCAN's. A metal counts as bonded to O and to H within 2.65 and 2.45 Å for In, 2.6 and 2.35 Å for Sn and 2.5 and 2.25 Å for Zn. A bond to O is broken or made if it passes that by 0.15 Å on both sides. Coordinates are in Å from the O, the vacant site, the H or the middle of two H.", "film's_making": "The film is modelled by 6 cubic and periodic cells of 150 atoms, with no surface and no hydrogen of their own. They're fully oxidised (In at +3, Sn at +4, Zn at +2), so no cation dopes them, and they have no carriers. A learned potential cooled each from a melt, at 30 K/ps from 1,900 to 700 K, at no pressure. Its cations began mixed at random, and cells so small can't show whether they would separate. 1 more of this film's cells was dropped for beginning to crystallise. r²SCAN relaxed the cells to zero pressure, though a cube keeps a shear stress, mostly of 1 to 2 GPa, and aged them: it put a vacancy (neutral, and +2) or a proton at each O, or a hydride beside each metal atom, relaxed, undid that and relaxed again, and kept forms that were over 0.04 eV lower with no O–O or metal–metal bond. A wider search can still find lower ones. A sputtered or ALD film isn't made so, and its structure may differ.", "known_errors": "A random sample of defects was repeated, across some tens of amorphous oxides of In or Sn with various other cations. At the same structures, 55 r²SCAN barriers differed in VASP by 0.04 eV (root mean square; 5% of their mean). Against the RPA at the same structures, 227 barriers differed by 14% of their mean in r²SCAN, 8% in HSE06, 7% in DD-PBE0 and 18% in HISS (root mean squares). On average r²SCAN's were 7% lower, and HISS's 7% higher. The following tests are of the same methods in amorphous In–Ga–Zn oxides, and not in this film. At 34 sites r²SCAN's search was repeated with twice the effort and another seed. Of their 50 lowest barriers, 37 stayed within 0.05 eV. The rest moved by a median of 24%, and three several-fold, mostly as the defect began in another form. At the full cutoff and with opposite finite differences, 12 hops' r²SCAN prefactors moved by 0.08 of a decade (root mean square; 20%), but the harmonic approximation itself wasn't tested. Converged again in cells eight times as large, in r²SCAN at the lower cutoff, 61 barriers moved by 0.10 eV (root mean square; 12% of their mean), and most where the defect rearranges the film widely. Nine more had saddles whose filled level lay over r²SCAN's conduction edge or within 0.3 eV of it, and at least four of those ionised. Even with their electrons kept at the defect, the nine fell by 25% on average (17% in HSE06 at those structures), and two by over 75%. ", "lab_check": "Nothing that this method gives for defects in this film has been checked against measurements. Against six measured amorphous oxides with Sn or Mg, HSE06's gaps were on average 31% too narrow, and HISS's and DD-PBE0's 12 and 15% off (root mean squares). What follows is of the same method in oxides of In, Ga and Zn alone. We found no measured barrier or rate that is known to be this defect's, so these values are unchecked. Models of films' anneals and transistors' drift that were built on like calculations have missed their tests against measurements.", "cell": {"atoms": "In20 Sn20 Zn20 O90", "side_Å": 12.36, "film's_density_g/cm³": 6.49}, "site": "cell 3, site 120 (InSnZn2), an O that was chosen at random, apart from its cell's others", "charges": [{"charge": "+2", "start": {"vacant_O_site_in_the_perfect_film,_which_isn't_the_chosen_one": {"its_metals_(and_how_many_O_each_has)": "Sn at 2.04 Å (6 O), In at 2.13 Å (6 O), Sn at 2.19 Å (6 O)", "Bader_charge_e": -1.32, "electron's_potential_energy_over_the_mean_at_O_eV": 0.08}}, "search": "19 relaxations at neighbouring places, 27 NEBs and 24 saddles", "hops": [{"hop": "the vacancy moves", "saddles_on_the_way": 2, "film's_change": {"furthest_move": "O by 2.37 Å", "move_over_0.5_Å": "4 O and 1 In", "bonds_broken": "3 In–O, 1 Sn–O and 4 Zn–O", "bonds_made": "3 In–O, 2 Sn–O and 1 Zn–O"}, "saddle": {"its_unstable_mode_moves_most": "O", "moving_O's_metals": "Zn at 1.92 Å (4 O), Zn at 1.99 Å (4 O), In at 2.12 Å (6 O)", "atoms_within_3.5_Å_of_the_moving_O_xyz": "O 0.00 0.00 0.00; Zn 1.70 -0.89 -0.05; Zn -1.35 1.26 -0.73; In -1.24 -1.70 0.27; O 0.66 -2.62 0.42; O -1.22 2.42 0.79; O -2.60 -0.31 1.08; O -1.64 -1.74 -1.84; In -0.60 1.69 2.54; O -0.95 1.40 -2.72; O 1.33 0.24 -2.92; Sn -0.55 -0.59 -3.15; O 2.62 -1.30 1.70; O 1.62 2.14 2.14", "imaginary_wavenumber_cm⁻¹": 68}, "end": {"metals_about_the_emptied_site": "In2Zn2"}, "end_over_the_start_eV": {"r²SCAN": -0.58, "HSE06": -0.72, "DD-PBE0": -0.73, "HISS": -0.95, "HSE06, relaxed": -0.72}, "barrier_eV": {"r²SCAN": 0.34, "HSE06": 0.42, "DD-PBE0": 0.43, "HISS": 0.56, "HSE06, relaxed": 0.4}, "barrier's_range_across_methods": {"eV": 0.22, "percent_of_their_mean": 51}, "zero-point_change_eV": -0.02, "other_saddles_that_slow_it": [{"over_r²SCAN's_highest_eV": {"r²SCAN": -0.09, "HSE06": -0.11, "DD-PBE0": -0.11, "HISS": -0.18}, "imaginary_wavenumber_cm⁻¹": 150, "zero-point_change_eV": -0.01, "prefactor_THz": {"100 °C": 4.2, "250 °C": 4.0, "400 °C": 4.0}}], "rates": {"100 °C": {"prefactor_THz": 8.4, "log10_of_the_rate_per_second": {"r²SCAN": 8.3, "HSE06": 7.2, "DD-PBE0": 7.1, "HISS": 5.4, "HSE06, relaxed": 7.6}, "range_in_decades": 2.9}, "250 °C": {"prefactor_THz": 7.9, "log10_of_the_rate_per_second": {"r²SCAN": 9.5, "HSE06": 8.8, "DD-PBE0": 8.7, "HISS": 7.5, "HSE06, relaxed": 9.0}, "range_in_decades": 2.0}, "400 °C": {"prefactor_THz": 7.6, "log10_of_the_rate_per_second": {"r²SCAN": 10.2, "HSE06": 9.6, "DD-PBE0": 9.6, "HISS": 8.7, "HSE06, relaxed": 9.8}, "range_in_decades": 1.5}}, "notes": ["Its rates count the other saddle given too, while the barrier and the prefactor beside them are those of r²SCAN's highest alone. A height over it is from single points at both saddles, as the search left them, with spin tested only at a narrow gap. Relaxed HSE06 takes HSE06's."]}, {"hop": "the vacancy moves", "saddles_on_the_way": 2, "at_the_highest": "a rearrangement on the way", "film's_change": {"furthest_move": "O by 1.71 Å", "move_over_0.5_Å": "9 O, 2 Zn, 3 In and 1 Sn", "bonds_broken": "3 In–O, 2 Sn–O and 3 Zn–O", "bonds_made": "3 In–O, 1 Sn–O and 5 Zn–O"}, "saddle": {"its_unstable_mode_moves_most": "Zn", "moving_O's_metals": "Zn at 1.90 Å (4 O), Zn at 2.10 Å (5 O), In at 2.17 Å (6 O), Zn at 2.43 Å (5 O)", "atoms_within_3.5_Å_of_the_moving_O_xyz": "O 0.00 0.00 0.00; Zn 1.40 -0.31 1.24; Zn 0.68 1.87 -0.67; In 0.15 -0.73 -2.03; Zn -2.20 -1.04 0.01; O -2.53 0.94 -0.33; O 2.06 0.23 -1.79; Sn -1.85 1.39 1.57; O -0.51 1.63 -2.23; O -2.11 -0.62 1.84; O -0.38 2.76 1.00; O 2.65 1.32 1.10; O -2.10 -1.59 -1.78; O 0.72 -0.51 3.10; O 0.12 -2.87 -1.73", "imaginary_wavenumber_cm⁻¹": 86}, "end": {"metals_about_the_emptied_site": "InSnZn2"}, "end_over_the_start_eV": {"r²SCAN": 0.22, "HSE06": 0.2, "DD-PBE0": 0.2, "HISS": 0.21}, "barrier_eV": {"r²SCAN": 0.39, "HSE06": 0.45, "DD-PBE0": 0.45, "HISS": 0.48, "HSE06, relaxed": 0.34}, "barrier's_range_across_methods": {"eV": 0.14, "percent_of_their_mean": 34}, "zero-point_change_eV": -0.03, "rates": {"100 °C": {"prefactor_THz": 12.0, "log10_of_the_rate_per_second": {"r²SCAN": 7.9, "HSE06": 7.1, "DD-PBE0": 7.1, "HISS": 6.6, "HSE06, relaxed": 8.5}, "range_in_decades": 1.9}, "250 °C": {"prefactor_THz": 12.0, "log10_of_the_rate_per_second": {"r²SCAN": 9.3, "HSE06": 8.8, "DD-PBE0": 8.8, "HISS": 8.4, "HSE06, relaxed": 9.8}, "range_in_decades": 1.4}, "400 °C": {"prefactor_THz": 12.0, "log10_of_the_rate_per_second": {"r²SCAN": 10.2, "HSE06": 9.7, "DD-PBE0": 9.7, "HISS": 9.5, "HSE06, relaxed": 10.5}, "range_in_decades": 1.1}}, "notes": ["At the end, relaxing in HSE06 led to another structure, with a move of 0.6 Å, so that has no value."]}, {"hop": "the vacancy moves", "saddles_on_the_way": 1, "film's_change": {"furthest_move": "O by 2.04 Å", "move_over_0.5_Å": "6 O, 2 In and 1 Zn", "bonds_broken": "2 In–O, 2 Sn–O and 2 Zn–O", "bonds_made": "2 In–O, 2 Sn–O and 2 Zn–O"}, "saddle": {"its_unstable_mode_moves_most": "O", "moving_O's_metals": "Sn at 1.96 Å (6 O), Zn at 2.03 Å (4 O), Sn at 2.34 Å (6 O)", "atoms_within_3.5_Å_of_the_moving_O_xyz": "O 0.00 0.00 0.00; Sn -0.19 -1.66 1.03; Zn -1.46 0.87 -1.12; Sn 1.39 1.88 0.08; O -0.16 2.25 -1.14; O 2.60 0.30 -0.29; Sn 2.05 -1.51 -1.03; O -2.21 -1.57 1.03; O 1.87 -2.06 0.96; O 0.40 -2.83 -0.96; O 1.32 1.91 2.13; O 1.68 -0.57 -2.79; O 0.11 -1.33 3.04; O -3.17 0.19 -1.27", "imaginary_wavenumber_cm⁻¹": 75}, "end": {"metals_about_the_emptied_site": "InSn2Zn"}, "end_over_the_start_eV": {"r²SCAN": 0.03, "HSE06": -0.05, "DD-PBE0": -0.06, "HISS": -0.18, "HSE06, relaxed": -0.04}, "barrier_eV": {"r²SCAN": 0.44, "HSE06": 0.43, "DD-PBE0": 0.42, "HISS": 0.42, "HSE06, relaxed": 0.45}, "barrier's_range_across_methods": {"eV": 0.03, "percent_of_their_mean": 8}, "zero-point_change_eV": 0.0, "rates": {"100 °C": {"prefactor_THz": 0.67, "log10_of_the_rate_per_second": {"r²SCAN": 5.8, "HSE06": 6.1, "DD-PBE0": 6.1, "HISS": 6.2, "HSE06, relaxed": 5.8}, "range_in_decades": 0.5}, "250 °C": {"prefactor_THz": 0.69, "log10_of_the_rate_per_second": {"r²SCAN": 7.6, "HSE06": 7.7, "DD-PBE0": 7.8, "HISS": 7.8, "HSE06, relaxed": 7.5}, "range_in_decades": 0.3}, "400 °C": {"prefactor_THz": 0.7, "log10_of_the_rate_per_second": {"r²SCAN": 8.5, "HSE06": 8.7, "DD-PBE0": 8.7, "HISS": 8.7, "HSE06, relaxed": 8.5}, "range_in_decades": 0.3}}}]}, {"charge": "0", "start": {"vacant_O_site_in_the_perfect_film": {"its_metals_(and_how_many_O_each_has)": "Zn at 2.01 Å (5 O), Zn at 2.02 Å (5 O), Sn at 2.10 Å (6 O), In at 2.16 Å (6 O)", "Bader_charge_e": -1.29, "electron's_potential_energy_over_the_mean_at_O_eV": 0.09}, "trapped_electrons": {"of_the_highest_filled_level": "In with 3 O has 21% (and gains 0.78 e), Zn with 4 O has 9% (and gains 0.16 e)", "closest_of_those_metals": "In–Zn at 2.85 Å, against 3.34 in the perfect film"}}, "search": "13 relaxations at neighbouring places, 13 NEBs and 10 saddles", "ionising": "It can give electrons to the conduction band. In r²SCAN the lowest such way found has its top 0.08 eV over the start. That is only an upper bound, and has no rate, since the band lies well over its true edge at this k-point.", "hops": "None with a converged saddle and its electrons trapped all the way was found within about 3.5 eV, which doesn't show that there is none.", "notes": ["The search went on past any minimum in which its electrons stayed on the same two metals, or in the same lone pair of a Sn, Sb or Ge, and counted that as its own site."]}], "note_on_the_runs": "A run of rough relaxations has up to four, with the time of all and the steps of the longest.", "run_times": ["rough r²SCAN relaxations of a search, in our DFT code, 11 runs (149 atoms): 54 to 739 s each on 4 vCPUs (AMD EPYC, Intel Xeon).", "rough r²SCAN bands, with their saddles and descents, in our DFT code, 40 runs (149 atoms): 160 to 4,627 s each on 4 vCPUs (AMD EPYC, Intel Xeon).", "r²SCAN saddle search and single point, in our DFT code, 4 runs (149 atoms): 264 to 748 s each on 8 vCPUs (AMD EPYC, Intel Xeon).", "single points in HSE06, DD-PBE0, HISS, with the search for lower states, in our DFT code, 6 runs (149 atoms): 496 to 796 s each on 16 vCPUs (AMD EPYC).", "HSE06 saddle search and single point, in our DFT code, 3 runs (149 atoms): 520 to 1,277 s each on 16 vCPUs (AMD EPYC).", "r²SCAN relaxation and single point, in our DFT code, 3 runs (149 atoms): 157 to 237 s each on 8 vCPUs (AMD EPYC, Intel Xeon).", "HSE06 relaxation and single point, in our DFT code, 3 runs (149 atoms): 311 to 526 s each on 16 vCPUs (AMD EPYC).", "the whole cell's rough r²SCAN force constants, by finite differences, in our DFT code, 5 runs (149 atoms): 133 to 146 s each on one H100.", "single points in r²SCAN, HSE06, DD-PBE0, HISS, with the search for lower states, in our DFT code, 2 runs (149 atoms): 40 s each on one H100."]}